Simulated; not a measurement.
{"material": "P6₃mc BeO(10-10) on P6₃mc CdBr₂(0001) [4H polytype]", "family": "junctions of semiconductors and insulators", "design": {"substrate": "CdBr2", "film": "BeO", "fit": 1}, "method": "One abrupt interface between two stoichiometric slabs in vacuum, at 0 K, with the film strained to the substrate. Indices are on the axes of each space group's standard setting. Each crystal was relaxed beforehand in r²SCAN+rVV10 in VASP. The learned potential PET-MAD ranked its faces and endings, and with D3 chose the arrangement, and but for magnetic metals and some other magnets set the film's thinning and inner displacements and each slab's far face, which DFT holds as they are. r²SCAN+rVV10 in our DFT code (PAW, 480 eV, dipole correction) relaxed up to 6 Å on each side of the interface, and the same atoms of each slab alone, for up to three pairs of endings. The values are those of the pair with the highest work of separation less the cost of its two cuts, which is the potential's less what the bare slabs gain in DFT. Band edges are those of the unstrained bulk crystals in HSE06, plus any spin–orbit shift from r²SCAN in VASP, lined up by the atoms' potentials in each slab's middle, and followed to the interface along any field there.", "check_against_measurements": {"summary": "The valence offsets were compared with published measurements on 103 pairs, whatever face was measured, and the conduction offsets on 40, many of them derived from measured gaps. They were 0.91 and 0.93 eV off (root mean square). Half of the valence offsets were within 0.38 eV, but 19 missed by over 1 eV, and the worst by 3.9 eV. Sorted afterwards, those with a face that is said to be made neutral by a partly filled plane, or with a warning of a field, did no better than predicting no change, and those with a gap of over 6 eV were about 1.2 eV off. The work and the dipole are unchecked. About a fifth of the library was added after this comparison: most of its magnets, ordered alloys and semimetals, every crystal of over 24 atoms, and those with Pr, Nd or a noble gas.", "properties": {"valence offset": {"bar": "missed, with a mean error in a change of 0.92 eV, against a bar of 0.35 and 1.76 for predicting no change", "least_change_taken_as_resolved": "0.95 eV"}, "conduction offset": {"bar": "missed, with a mean error in a change of 0.70 eV, against a bar of 0.35 and 1.42 for predicting no change", "least_change_taken_as_resolved": "0.95 eV"}}}, "warnings": ["Nothing tests how far the two crystals would react in time, or whether this interface could be grown. Other faces, endings or oxygen contents can give very different values."], "substrate": {"formula": "CdBr2", "space_group": "P6_3mc", "lattice_lengths_A": [3.99, 3.99, 12.612], "face": "(0001)", "cells_in_the_ending": 1, "outer_planes_before_relaxing": "Br, Cd at 1.6 Å", "on_the_relaxed_bare_face": "each element's outermost atom lies at a depth of 0.0 Å for Br and 1.6 Å for Cd", "hse06_gap_eV": 3.89, "r2scan_rvv10_gap_without_spin_orbit_coupling_eV": 3.42, "spin_orbit_coupling_included": true, "bare_ionisation_energy_eV": 7.82, "bare_electron_affinity_eV": 3.94}, "film": {"formula": "BeO", "space_group": "P6_3mc", "lattice_lengths_A": [2.689, 2.689, 4.366], "face": "(10-10)", "cells_in_the_ending": 1, "outer_planes_before_relaxing": "BeO, BeO at 0.8 Å, BeO at 2.3 Å", "on_the_relaxed_bare_face": "each element's outermost atom lies at a depth of 0.0 Å for O and 0.2 Å for Be", "note": "The lattice lengths are the unstrained crystal's, and the bare levels the strained film's.", "hse06_gap_eV": 9.59, "r2scan_rvv10_gap_without_spin_orbit_coupling_eV": 8.51, "spin_orbit_coupling_included": false, "bare_ionisation_energy_eV": 8.51, "bare_electron_affinity_eV": -1.08}, "fit": "7 cells of BeO(10-10) on 6 of CdBr₂(0001), with [2-423] along [1-100], in 82.7 Å² and 268 atoms; the film is strained by +3.6% and −2.9% in the plane and +0.3% along its normal", "values": {"valence_offset_eV": -0.47, "conduction_offset_eV": 5.24, "work_of_separation_J_per_m2": 0.26, "shortest_distance_across_A": 3.09, "interface_dipole_eV": 0.22, "alignment": "straddling (type I), with the lower conduction edge in CdBr₂ and the higher valence edge in CdBr₂"}, "standard_errors": {}, "definitions": {"valence_offset_eV": "The film's valence edge less the substrate's.", "conduction_offset_eV": "The film's conduction edge less the substrate's.", "work_of_separation_J_per_m2": "The energy to part the interface into two relaxed slabs, with the film still strained.", "shortest_distance_across_A": "The shortest distance between an atom of the substrate and one of the film.", "interface_dipole_eV": "How far joining raises the film's levels against the substrate's, from where a common vacuum level puts them."}, "search": ["the learned potential PET-MAD, with D3's dispersion, relaxed 32 placings, and has a work of separation of 0.28 J/m² for this one", "CdBr₂ ends, before relaxing and in one cell of its face, in Br, Cd at 1.6 Å", "BeO ends, before relaxing and in one cell of its face, in BeO, BeO at 0.8 Å, BeO at 2.3 Å", "this CdBr₂ is the 4H polytype, with four planes of anions to a repeat"], "other_endings": [], "bonding": "shortest distance across 3.09 Å (Be–Br, the film's atom first); contacts within 1.17 times their covalent radii and 0.7 Å of both atoms' shortest: none", "structure": {"cell_A": [[0.0, 6.911, 0.0], [-11.97, 0.0, 0.0], [0.0, 0.0, 53.76]], "symbols": "Br Cd Br Br Cd Br Br Cd Br Br Cd Br Br Cd Br Br Cd Br Br Cd Br Br Cd Br Br Cd Br Br Cd Br Br Cd Br Br Cd Br Br Cd Br Br Cd Br Br Cd Br Br Cd Br Br Cd Br Br Cd Br Br Cd Br Br Cd Br Br Cd Br Br Cd Br Br Cd Br Br Cd Br Be O Be O Be O Be O Be O Be O Be O Be O Be O Be O Be O Be O Be O Be O Be O Be O Be O Be O Be O Be O Be O Be O Be O Be O Be O Be O Be O Be O Be O Be O Be O Be O Be O Be O Be O Be O Be O Be O Be O Be O Be O Be O Be O Be O Be O Be O Be O Be O Be O Be O Be O Be O Be O Be O Be O Be O Be O Be O Be O Be O Be O Be O Be O Be O Be O Be O Be O Be O Be O Be O Be O Be O Be O Be O Be O Be O Be O Be O Be O Be O Be O Be O Be O Be O Be O Be O Be O Be O Be O Be O Be O Be O Be O Be O Be O Be O Be O Be O", "substrate_atoms": 72, "positions_from_the_learned_potential_A": [[-7.98, 2.3, 7.09], [-5.98, 1.15, 8.65], [-7.98, 6.91, 10.21], [-5.98, 1.15, 13.35], [-7.98, 2.3, 14.92], [-7.98, 0.0, 16.49], [-7.98, 2.3, 19.66], [-5.98, 1.15, 21.23], [-7.98, 0.0, 22.8], [-5.91, 1.18, 25.96], [-8.0, 2.31, 27.36], [-8.02, 0.03, 28.95], [-9.97, 5.75, 7.09], [-7.98, 4.6, 8.65], [-9.97, 3.45, 10.21], [-7.98, 4.61, 13.35], [-9.97, 5.76, 14.92], [-9.97, 3.46, 16.49], [-9.97, 5.76, 19.66], [-7.98, 4.61, 21.23], [-9.97, 3.46, 22.8], [-7.95, 4.62, 25.85], [-9.98, 5.75, 27.37], [-9.94, 3.45, 28.93], [-3.99, 2.3, 7.09], [-1.99, 1.15, 8.65], [-3.99, 6.91, 10.21], [-2.0, 1.15, 13.35], [-3.99, 2.3, 14.92], [-3.99, 0.0, 16.49], [-3.99, 2.3, 19.66], [-2.0, 1.15, 21.23], [-3.99, 0.0, 22.8], [-2.04, 1.14, 26.03], [-3.98, 2.32, 27.66], [-4.01, 6.9, 29.16], [-5.98, 5.75, 7.09], [-3.99, 4.6, 8.65], [-5.98, 3.45, 10.21], [-3.99, 4.61, 13.35], [-5.98, 5.76, 14.92], [-5.98, 3.46, 16.49], [-5.98, 5.76, 19.66], [-3.99, 4.61, 21.23], [-5.98, 3.46, 22.8], [-3.95, 4.6, 26.05], [-6.0, 5.78, 27.48], [-6.06, 3.5, 29.05], [-11.97, 2.3, 7.09], [-9.97, 1.15, 8.65], [-11.97, 6.91, 10.21], [-9.97, 1.15, 13.35], [-0.0, 2.3, 14.92], [0.0, 0.0, 16.49], [-0.0, 2.3, 19.66], [-9.97, 1.15, 21.23], [0.0, 0.0, 22.8], [-10.01, 1.15, 25.83], [-11.96, 2.29, 27.48], [-11.9, 6.88, 29.04], [-1.99, 5.75, 7.09], [-11.97, 4.6, 8.65], [-2.0, 3.45, 10.21], [-0.0, 4.61, 13.35], [-2.0, 5.76, 14.92], [-2.0, 3.46, 16.49], [-2.0, 5.76, 19.66], [-0.0, 4.61, 21.23], [-2.0, 3.46, 22.8], [-0.07, 4.6, 25.92], [-1.97, 5.75, 27.63], [-1.93, 3.41, 29.16], [-3.48, 3.05, 46.45], [-2.35, 2.08, 46.67], [-1.05, 2.68, 46.04], [-11.73, 1.56, 45.97], [-2.73, 4.13, 44.35], [-1.47, 3.04, 44.38], [-1.9, 1.68, 43.62], [-0.61, 0.57, 43.61], [-3.6, 3.16, 42.06], [-2.32, 2.05, 42.07], [-1.04, 2.66, 41.28], [-11.73, 1.55, 41.27], [-2.75, 4.14, 39.73], [-1.47, 3.03, 39.73], [-1.89, 1.68, 38.94], [-0.61, 0.56, 38.94], [-3.6, 3.16, 37.39], [-2.32, 2.05, 37.4], [-1.04, 2.66, 36.61], [-11.73, 1.55, 36.6], [-2.76, 4.15, 35.05], [-1.47, 3.04, 35.06], [-0.17, 3.64, 34.32], [-10.88, 2.54, 34.29], [-3.61, 3.16, 32.64], [-2.32, 2.05, 32.69], [-0.92, 2.56, 32.2], [-11.76, 1.59, 31.99], [-1.77, 5.03, 46.45], [-0.64, 4.05, 46.67], [-11.31, 4.65, 46.04], [-10.02, 3.53, 45.97], [-1.02, 6.11, 44.35], [-11.73, 5.01, 44.38], [-0.19, 3.66, 43.62], [-10.87, 2.54, 43.61], [-1.89, 5.13, 42.06], [-0.61, 4.02, 42.07], [-11.3, 4.64, 41.28], [-10.02, 3.53, 41.27], [-1.04, 6.12, 39.73], [-11.73, 5.01, 39.73], [-0.18, 3.65, 38.94], [-10.87, 2.54, 38.94], [-1.89, 5.13, 37.39], [-0.61, 4.02, 37.4], [-11.3, 4.64, 36.61], [-10.02, 3.53, 36.6], [-1.05, 6.13, 35.05], [-11.73, 5.01, 35.06], [-10.43, 5.61, 34.32], [-9.17, 4.52, 34.29], [-1.91, 5.14, 32.64], [-0.62, 4.02, 32.69], [-11.18, 4.53, 32.23], [-10.05, 3.56, 32.02], [-5.19, 1.08, 46.45], [-4.06, 0.1, 46.67], [-2.76, 0.7, 46.04], [-1.47, 6.49, 45.97], [-4.44, 2.16, 44.35], [-3.18, 1.06, 44.38], [-3.61, 6.62, 43.62], [-2.32, 5.5, 43.61], [-5.31, 1.18, 42.06], [-4.03, 0.07, 42.07], [-2.75, 0.69, 41.28], [-1.47, 6.49, 41.27], [-4.46, 2.17, 39.73], [-3.18, 1.06, 39.73], [-3.6, 6.61, 38.94], [-2.32, 5.5, 38.94], [-5.31, 1.18, 37.39], [-4.03, 0.07, 37.4], [-2.75, 0.69, 36.61], [-1.47, 6.49, 36.6], [-4.47, 2.18, 35.05], [-3.18, 1.06, 35.06], [-1.88, 1.66, 34.32], [-0.62, 0.57, 34.28], [-5.32, 1.19, 32.64], [-4.03, 0.07, 32.71], [-2.63, 0.58, 32.21], [-1.5, 6.52, 31.99], [-8.61, 4.04, 46.45], [-7.48, 3.07, 46.67], [-6.18, 3.66, 46.04], [-4.89, 2.54, 45.97], [-7.86, 5.12, 44.35], [-6.6, 4.03, 44.38], [-7.03, 2.67, 43.62], [-5.74, 1.55, 43.61], [-8.73, 4.14, 42.06], [-7.45, 3.03, 42.07], [-6.17, 3.65, 41.28], [-4.89, 2.54, 41.27], [-7.88, 5.13, 39.73], [-6.6, 4.02, 39.73], [-7.02, 2.66, 38.94], [-5.74, 1.55, 38.94], [-8.73, 4.14, 37.39], [-7.45, 3.03, 37.4], [-6.17, 3.65, 36.61], [-4.89, 2.54, 36.6], [-7.89, 5.14, 35.05], [-6.6, 4.02, 35.06], [-5.3, 4.62, 34.32], [-4.04, 3.53, 34.29], [-8.74, 4.15, 32.64], [-7.45, 3.03, 32.69], [-6.04, 3.54, 32.2], [-4.91, 2.56, 32.0], [-6.9, 6.01, 46.45], [-5.77, 5.04, 46.67], [-4.47, 5.64, 46.04], [-3.18, 4.52, 45.97], [-6.15, 0.18, 44.35], [-4.89, 6.0, 44.38], [-5.32, 4.65, 43.62], [-4.03, 3.53, 43.61], [-7.02, 6.12, 42.06], [-5.74, 5.01, 42.07], [-4.46, 5.63, 41.28], [-3.18, 4.51, 41.27], [-6.17, 0.2, 39.73], [-4.89, 6.0, 39.73], [-5.31, 4.64, 38.94], [-4.03, 3.53, 38.94], [-7.02, 6.12, 37.39], [-5.74, 5.01, 37.4], [-4.46, 5.63, 36.61], [-3.18, 4.51, 36.6], [-6.18, 0.2, 35.05], [-4.89, 6.0, 35.06], [-3.59, 6.6, 34.32], [-2.33, 5.51, 34.29], [-7.03, 6.12, 32.63], [-5.74, 5.01, 32.69], [-4.34, 5.52, 32.21], [-3.21, 4.54, 32.0], [-10.32, 2.06, 46.45], [-9.19, 1.09, 46.67], [-7.89, 1.69, 46.04], [-6.6, 0.57, 45.97], [-9.57, 3.14, 44.35], [-8.31, 2.05, 44.38], [-8.74, 0.7, 43.62], [-7.45, 6.49, 43.61], [-10.44, 2.17, 42.06], [-9.16, 1.06, 42.07], [-7.88, 1.68, 41.28], [-6.6, 0.56, 41.27], [-9.59, 3.16, 39.73], [-8.31, 2.05, 39.73], [-8.73, 0.69, 38.94], [-7.45, 6.49, 38.94], [-10.44, 2.17, 37.39], [-9.16, 1.06, 37.4], [-7.88, 1.68, 36.61], [-6.6, 0.56, 36.6], [-9.6, 3.16, 35.05], [-8.31, 2.05, 35.06], [-7.01, 2.65, 34.32], [-5.75, 1.56, 34.29], [-10.46, 2.18, 32.64], [-9.16, 1.06, 32.69], [-7.75, 1.57, 32.22], [-6.62, 0.59, 32.0], [-0.06, 0.09, 46.45], [-10.9, 6.03, 46.67], [-9.6, 6.63, 46.04], [-8.31, 5.51, 45.97], [-11.28, 1.17, 44.35], [-10.02, 0.08, 44.38], [-10.45, 5.63, 43.62], [-9.16, 4.52, 43.61], [-0.18, 0.2, 42.06], [-10.87, 6.0, 42.07], [-9.59, 6.61, 41.28], [-8.31, 5.5, 41.27], [-11.3, 1.18, 39.73], [-10.02, 0.07, 39.73], [-10.44, 5.63, 38.94], [-9.16, 4.51, 38.94], [-0.18, 0.2, 37.39], [-10.87, 6.0, 37.4], [-9.59, 6.61, 36.61], [-8.31, 5.5, 36.6], [-11.31, 1.19, 35.05], [-10.02, 0.08, 35.06], [-8.72, 0.68, 34.32], [-7.46, 6.5, 34.28], [-0.2, 0.21, 32.63], [-10.88, 6.0, 32.69], [-9.46, 6.5, 32.22], [-8.34, 5.52, 31.99]], "relaxed_positions_A": [[-7.98, 2.3, 7.09], [-5.98, 1.15, 8.65], [-7.98, 6.91, 10.21], [-5.98, 1.15, 13.35], [-7.98, 2.3, 14.92], [-7.98, 0.0, 16.49], [-7.98, 2.3, 19.66], [-5.98, 1.15, 21.23], [-7.98, 0.0, 22.8], [-5.91, 1.17, 25.97], [-8.0, 2.31, 27.36], [-8.03, 0.05, 28.96], [-9.97, 5.75, 7.09], [-7.98, 4.6, 8.65], [-9.97, 3.45, 10.21], [-7.98, 4.61, 13.35], [-9.97, 5.76, 14.92], [-9.97, 3.46, 16.49], [-9.97, 5.76, 19.66], [-7.98, 4.61, 21.23], [-9.97, 3.46, 22.8], [-7.93, 4.63, 25.85], [-9.98, 5.75, 27.36], [-9.95, 3.46, 28.92], [-3.99, 2.3, 7.09], [-1.99, 1.15, 8.65], [-3.99, 6.91, 10.21], [-2.0, 1.15, 13.35], [-3.99, 2.3, 14.92], [-3.99, 0.0, 16.49], [-3.99, 2.3, 19.66], [-2.0, 1.15, 21.23], [-3.99, 0.0, 22.8], [-2.05, 1.13, 26.03], [-3.98, 2.31, 27.67], [-4.0, 6.89, 29.19], [-5.98, 5.75, 7.09], [-3.99, 4.6, 8.65], [-5.98, 3.45, 10.21], [-3.99, 4.61, 13.35], [-5.98, 5.76, 14.92], [-5.98, 3.46, 16.49], [-5.98, 5.76, 19.66], [-3.99, 4.61, 21.23], [-5.98, 3.46, 22.8], [-3.96, 4.59, 26.07], [-6.0, 5.78, 27.51], [-6.07, 3.5, 29.09], [-11.97, 2.3, 7.09], [-9.97, 1.15, 8.65], [-11.97, 6.91, 10.21], [-9.97, 1.15, 13.35], [0.0, 2.3, 14.92], [0.0, 0.0, 16.49], [0.0, 2.3, 19.66], [-9.97, 1.15, 21.23], [0.0, 0.0, 22.8], [-10.01, 1.15, 25.82], [-11.96, 2.28, 27.47], [-11.89, 6.87, 29.04], [-1.99, 5.75, 7.09], [-11.97, 4.6, 8.65], [-2.0, 3.45, 10.21], [0.0, 4.61, 13.35], [-2.0, 5.76, 14.92], [-2.0, 3.46, 16.49], [-2.0, 5.76, 19.66], [0.0, 4.61, 21.23], [-2.0, 3.46, 22.8], [-0.08, 4.6, 25.92], [-1.97, 5.75, 27.63], [-1.91, 3.4, 29.17], [-3.48, 3.05, 46.46], [-2.35, 2.08, 46.69], [-1.05, 2.68, 46.05], [-11.73, 1.56, 45.99], [-2.73, 4.13, 44.36], [-1.47, 3.04, 44.39], [-1.9, 1.68, 43.63], [-0.61, 0.57, 43.62], [-3.6, 3.16, 42.07], [-2.32, 2.05, 42.08], [-1.04, 2.67, 41.29], [-11.73, 1.55, 41.28], [-2.75, 4.15, 39.74], [-1.47, 3.03, 39.74], [-1.89, 1.68, 38.95], [-0.61, 0.56, 38.95], [-3.6, 3.16, 37.4], [-2.32, 2.05, 37.41], [-1.04, 2.67, 36.62], [-11.73, 1.55, 36.61], [-2.76, 4.15, 35.06], [-1.47, 3.03, 35.07], [-0.17, 3.64, 34.32], [-10.88, 2.54, 34.3], [-3.61, 3.17, 32.64], [-2.32, 2.05, 32.69], [-0.92, 2.57, 32.19], [-11.76, 1.59, 31.99], [-1.77, 5.03, 46.46], [-0.64, 4.05, 46.69], [-11.31, 4.65, 46.05], [-10.02, 3.53, 45.99], [-1.02, 6.11, 44.36], [-11.73, 5.01, 44.39], [-0.19, 3.66, 43.63], [-10.87, 2.54, 43.62], [-1.89, 5.13, 42.07], [-0.61, 4.02, 42.08], [-11.3, 4.64, 41.29], [-10.02, 3.53, 41.28], [-1.04, 6.12, 39.74], [-11.73, 5.01, 39.74], [-0.18, 3.65, 38.95], [-10.87, 2.54, 38.95], [-1.89, 5.13, 37.4], [-0.61, 4.02, 37.41], [-11.3, 4.64, 36.62], [-10.02, 3.53, 36.61], [-1.05, 6.13, 35.05], [-11.73, 5.01, 35.07], [-10.43, 5.61, 34.32], [-9.16, 4.52, 34.3], [-1.91, 5.14, 32.63], [-0.62, 4.03, 32.69], [-11.18, 4.54, 32.22], [-10.05, 3.56, 32.03], [-5.19, 1.08, 46.46], [-4.06, 0.1, 46.69], [-2.76, 0.7, 46.05], [-1.47, 6.49, 45.99], [-4.44, 2.16, 44.36], [-3.18, 1.07, 44.39], [-3.61, 6.62, 43.63], [-2.32, 5.5, 43.62], [-5.31, 1.18, 42.07], [-4.03, 0.07, 42.08], [-2.75, 0.69, 41.29], [-1.47, 6.49, 41.28], [-4.46, 2.17, 39.74], [-3.18, 1.06, 39.74], [-3.6, 6.61, 38.95], [-2.32, 5.5, 38.95], [-5.31, 1.18, 37.4], [-4.03, 0.07, 37.41], [-2.75, 0.69, 36.62], [-1.47, 6.49, 36.61], [-4.47, 2.18, 35.06], [-3.18, 1.06, 35.07], [-1.88, 1.66, 34.32], [-0.62, 0.57, 34.29], [-5.32, 1.19, 32.64], [-4.03, 0.07, 32.71], [-2.63, 0.59, 32.2], [-1.5, 6.52, 32.0], [-8.61, 4.04, 46.46], [-7.48, 3.07, 46.69], [-6.18, 3.66, 46.05], [-4.89, 2.54, 45.99], [-7.86, 5.12, 44.36], [-6.6, 4.03, 44.39], [-7.03, 2.67, 43.63], [-5.74, 1.56, 43.62], [-8.73, 4.15, 42.07], [-7.45, 3.03, 42.08], [-6.17, 3.65, 41.29], [-4.89, 2.54, 41.28], [-7.88, 5.13, 39.74], [-6.6, 4.02, 39.74], [-7.02, 2.67, 38.95], [-5.74, 1.55, 38.95], [-8.73, 4.15, 37.4], [-7.45, 3.03, 37.41], [-6.17, 3.65, 36.62], [-4.89, 2.54, 36.61], [-7.89, 5.14, 35.06], [-6.6, 4.02, 35.07], [-5.3, 4.62, 34.32], [-4.04, 3.53, 34.29], [-8.74, 4.15, 32.64], [-7.45, 3.03, 32.69], [-6.04, 3.54, 32.18], [-4.91, 2.56, 32.01], [-6.9, 6.01, 46.46], [-5.77, 5.04, 46.69], [-4.47, 5.64, 46.05], [-3.18, 4.52, 45.99], [-6.15, 0.18, 44.36], [-4.89, 6.0, 44.39], [-5.32, 4.65, 43.63], [-4.03, 3.53, 43.62], [-7.02, 6.12, 42.07], [-5.74, 5.01, 42.08], [-4.46, 5.63, 41.29], [-3.18, 4.51, 41.28], [-6.17, 0.2, 39.74], [-4.89, 6.0, 39.74], [-5.31, 4.64, 38.95], [-4.03, 3.53, 38.95], [-7.02, 6.12, 37.4], [-5.74, 5.01, 37.41], [-4.46, 5.63, 36.62], [-3.18, 4.51, 36.61], [-6.18, 0.2, 35.05], [-4.89, 5.99, 35.07], [-3.59, 6.6, 34.32], [-2.33, 5.51, 34.29], [-7.03, 6.12, 32.63], [-5.74, 5.0, 32.68], [-4.34, 5.53, 32.2], [-3.21, 4.55, 32.0], [-10.32, 2.07, 46.46], [-9.19, 1.09, 46.69], [-7.89, 1.69, 46.05], [-6.6, 0.57, 45.99], [-9.57, 3.14, 44.36], [-8.31, 2.05, 44.39], [-8.74, 0.7, 43.63], [-7.45, 6.49, 43.62], [-10.44, 2.17, 42.07], [-9.16, 1.06, 42.08], [-7.88, 1.68, 41.29], [-6.6, 0.56, 41.28], [-9.59, 3.16, 39.74], [-8.31, 2.05, 39.74], [-8.73, 0.69, 38.95], [-7.45, 6.49, 38.95], [-10.44, 2.17, 37.4], [-9.16, 1.06, 37.41], [-7.88, 1.68, 36.62], [-6.6, 0.56, 36.61], [-9.6, 3.17, 35.06], [-8.31, 2.05, 35.07], [-7.01, 2.65, 34.32], [-5.75, 1.56, 34.3], [-10.46, 2.18, 32.64], [-9.16, 1.06, 32.69], [-7.75, 1.57, 32.2], [-6.62, 0.59, 32.0], [-0.06, 0.09, 46.46], [-10.9, 6.03, 46.69], [-9.6, 6.63, 46.05], [-8.31, 5.51, 45.99], [-11.28, 1.17, 44.36], [-10.02, 0.08, 44.39], [-10.45, 5.63, 43.63], [-9.16, 4.52, 43.62], [-0.18, 0.2, 42.07], [-10.87, 6.0, 42.08], [-9.59, 6.61, 41.29], [-8.31, 5.5, 41.28], [-11.3, 1.18, 39.74], [-10.02, 0.07, 39.74], [-10.44, 5.63, 38.95], [-9.16, 4.51, 38.95], [-0.18, 0.2, 37.4], [-10.87, 6.0, 37.41], [-9.59, 6.61, 36.62], [-8.31, 5.5, 36.61], [-11.31, 1.19, 35.06], [-10.02, 0.07, 35.07], [-8.72, 0.68, 34.32], [-7.46, 6.49, 34.29], [-0.2, 0.21, 32.63], [-10.87, 6.0, 32.69], [-9.46, 6.51, 32.2], [-8.34, 5.52, 32.0]], "largest_force_eV_per_A": 0.036}, "run_times": ["structure search with the learned potential PET-MAD and D3 (268 atoms): 576 s on 16 vCPUs (Intel Xeon).", "r²SCAN+rVV10 potentials and edges of a bulk crystal in our DFT code, 2 runs (4 to 6 atoms): 3 to 5 s each on 16 vCPUs (AMD EPYC).", "HSE06 band edges of a bulk crystal in our DFT code, 2 runs (4 to 6 atoms): 4 to 9 s each on 16 vCPUs (AMD EPYC).", "r²SCAN+rVV10 relaxation of a slab in our DFT code, 3 runs (72 to 268 atoms): 43 to 376 s each on 16 vCPUs (Intel Xeon).", "r²SCAN+rVV10 single point of a slab in our DFT code, 3 runs (72 to 268 atoms): 43 to 428 s each on 16 vCPUs (Intel Xeon)."]}